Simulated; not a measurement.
{"property": "nucleation of a metal on a surface: a small cluster, flat against heaped", "metal": "Mn", "atoms": 2, "substrate": "bare GaAs(110)", "series": ["Mn clusters on bare GaAs(110), by the number of atoms", "Clusters of 2 atoms on bare GaAs(110), by the metal", "Clusters of 2 Mn atoms, by the substrate"], "slab": "The slab was cut from the bulk crystal, with 5 atomic layers and a bare, relaxed back. The lowest 2 are held. Its cell has 60 atoms.", "method": "Plane-wave PAW DFT, with a dipole correction, a 2×2 k-mesh shifted off Γ and 0.03 eV of Gaussian smearing, from which the energies are extrapolated to none. r²SCAN+rVV10 (cutoff 510 eV) chose the structures. PBEsol (420 eV) and rev-vdW-DF2 (420 eV) relaxed those again wherever they give a value, with no wider search. All are on r²SCAN+rVV10's lattice. HSE06+D3(BJ) (420 eV) gives single points on r²SCAN+rVV10's structures. In the DFT code each final energy had a search for lower electronic states with collinear spins, which doesn't try every magnetic order. There is no spin–orbit, zero-point or thermal term, and no vibrations were calculated. The free atom is in each method's lowest state, which needn't be the real atom's.", "search": "The learned potentials PET-MAD-S v1.6.0 and PET-OMat-S v1.0.0 (with D3) and a third one relaxed 350 random, grown and altered starts, and any that split or came within 4.3 Å of its periodic image was dropped. r²SCAN+rVV10 at 450 eV on a 1×1 k-mesh shifted off Γ began to relax 18 of their low structures, and went on with 9, of which 3 had the full settings. A potential also chose some of the relaxations' steps, but every structure here ends on DFT's own forces (at most 0.06 eV/Å, or 0.08 in the other relaxed methods).", "definitions": "A cluster is heaped if an atom sits on top of others, or stands over 1.2 Å above one and clearly further from the slab, so an upright one counts. Any other is called flat, and can be tilted, puckered or even three-dimensional. Either may be a saddle. One under which a bond of the slab has parted counts apart, as reacted. Reactions, alloying and defects weren't searched for. But for their difference, the energies are of the lower of flat and heaped, and a positive binding is a gain.", "known_errors": "This method missed our own marks against measurements. In r²SCAN+rVV10, dimers' binding on metals had a median error of 47% (0.09 eV; always guessing the measured median gives 34%), too strong in 6 of 14, with the right sign in 10 of 11 changes over 0.1 eV. Lone atoms' binding, nearly all on metals, had a median error of 26% (0.53 eV; always guessing the measured median gives 15%), too strong in 21 of 26, with the right sign in 48 of 62 changes over 0.1 eV. Whether the flat cluster of six is the lower gave the observed wetting in 50 of 59 pairs, and wrongly said 'wets' in 9 and 'does not wet' in 0, while guessing that metals alone are wetted gets 50. No nitride, silica or passivated face was among these. A search of twice the effort from another seed, on 25 random pairs of this sort, ended over 0.1 eV lower for 8 of 129 structures and as much higher for 1 (by at most 1.2 eV, or 11% of that one's binding against free atoms). It found 6 forms that the first hadn't, and missed 3. With a denser mesh (and a metal one layer thicker) or a wider sheet, the binding per atom of 12 clusters of four against free atoms moved by at most 0.09 eV (2%). Heaped less flat moved by at most 0.11 eV (10% of its mean size), but for one case whose new search missed the lowest heap, by 2.0 eV.", "doubts": ["Some of these results are doubtful; see the notes after them."], "note": "Its heaped form reaches 2.4 Å deeper than the flat one, into the surface or a hollow of it, and so isn't a mound on top.", "energies_eV": {"heaped less flat, for the whole cluster (positive if flat is lower)": {"r²SCAN+rVV10": -0.19, "PBEsol": -0.45, "rev-vdW-DF2": -0.38, "HSE06+D3(BJ)": -0.11}, "binding per atom, against lone adatoms": {"r²SCAN+rVV10": 0.1, "PBEsol": 0.31, "rev-vdW-DF2": 0.27, "HSE06+D3(BJ)": -0.02}, "binding of the last atom, against a lone adatom": {"r²SCAN+rVV10": 0.19, "PBEsol": 0.63, "rev-vdW-DF2": 0.54, "HSE06+D3(BJ)": -0.04}, "binding per atom, against free atoms": {"r²SCAN+rVV10": 2.43, "PBEsol": 2.91, "rev-vdW-DF2": 2.42, "HSE06+D3(BJ)": 2.07}}, "agreement_on_the_sign": {"heaped less flat, for the whole cluster (positive if flat is lower)": "all 4 methods agree", "binding per atom, against lone adatoms": "too close to tell, as a value is within 0.04 eV of zero"}, "changes_of_form": ["Of the heaped structures that r²SCAN+rVV10 followed, 4 became flat and 1 reacted with the surface. So the one that is given may be barely stable, or a saddle."], "structures_in_r²SCAN+rVV10": {"surface_cell_ang": [[11.98, 0.0], [0.0, 11.3]], "flat": {"shape": "a line", "raised_atoms": 0, "distances_between_neighbours_ang": [2.73], "each_atom's_nearest_in_the_slab_ang": ["Ga 2.50, As 2.57, Ga 2.67", "Ga 2.58, As 2.62, As 2.70, As 2.84"], "heights_over_the_clean_slab's_highest_atom_but_H_ang": [1.2, 0.42], "largest_move_of_a_slab_atom_but_H_ang": 0.59, "bader_charge_e": 1.16, "atoms'_Hirshfeld_moments_muB": [4.7, -4.4], "moment_of_the_cell_muB": 0.0, "highest_filled_and_lowest_empty_level_on_the_mesh_from_the_vacuum_eV": [-4.67, -3.65], "binding_within_the_cluster_lifted_off_and_frozen_eV": 0.56, "binding_of_that_frozen_cluster_to_the_slab_eV": 4.11, "distance_to_its_periodic_image_ang": 9.8, "atoms_from_its_middle_ang": ["Mn 0.98 0.86 0.39", "Mn -0.98 -0.86 -0.39"], "nearest_slab_atoms_ang": ["Ga 2.93 1.59 -1.00", "As 0.83 3.13 -0.80", "Ga -1.19 1.65 -0.96", "As 0.87 -2.64 -0.92", "As -2.99 -2.59 -0.89", "As -1.09 0.14 -3.04", "Ga -1.08 -3.90 -1.59", "Ga 0.91 -1.30 -3.08"]}, "heaped": {"shape": "a line", "raised_atoms": 1, "distances_between_neighbours_ang": [3.19], "each_atom's_nearest_in_the_slab_ang": ["Ga 2.58, Ga 2.58, As 2.65", "As 2.44, As 2.55, As 2.55, As 2.60, Ga 2.77"], "heights_over_the_clean_slab's_highest_atom_but_H_ang": [0.74, -1.96], "largest_move_of_a_slab_atom_but_H_ang": 0.97, "bader_charge_e": 1.6, "atoms'_Hirshfeld_moments_muB": [4.6, -4.0], "moment_of_the_cell_muB": 0.0, "highest_filled_and_lowest_empty_level_on_the_mesh_from_the_vacuum_eV": [-4.86, -3.86], "binding_within_the_cluster_lifted_off_and_frozen_eV": 0.29, "binding_of_that_frozen_cluster_to_the_slab_eV": 4.56, "distance_to_its_periodic_image_ang": 10.0, "atoms_from_its_middle_ang": ["Mn 0.00 -0.85 1.35", "Mn 0.00 0.85 -1.35"], "nearest_slab_atoms_ang": ["As 0.00 2.31 0.61", "As 2.02 -0.69 -1.58", "As -2.02 -0.69 -1.58", "Ga 2.04 0.63 0.79", "Ga -2.04 0.63 0.79", "As 0.00 2.15 -3.59", "As 0.00 -3.36 0.51", "Ga 0.00 3.61 -1.45", "Ga 0.00 -2.16 -1.70", "Ga 2.05 0.69 -3.61", "Ga -2.05 0.69 -3.61"]}}, "states_in_HSE06+D3(BJ)": {"flat": {"moment_of_the_cell_muB": 0.0, "highest_filled_and_lowest_empty_level_on_the_mesh_from_the_vacuum_eV": [-4.62, -3.39]}, "heaped": {"moment_of_the_cell_muB": 0.0, "highest_filled_and_lowest_empty_level_on_the_mesh_from_the_vacuum_eV": [-4.97, -3.66]}, "clean slab": {"band_edges_from_the_vacuum_on_a_2x2_mesh_through_Gamma_eV": [-5.33, -4.0]}, "D3's_part_of_heaped_less_flat_which_can_jump_with_coordination_eV": 0.07}, "lone_adatom": {"binding_against_the_free_atom_eV": {"r²SCAN+rVV10": 2.33, "PBEsol": 2.59, "rev-vdW-DF2": 2.15, "HSE06+D3(BJ)": 2.09}, "in_r²SCAN+rVV10": {"each_atom's_nearest_in_the_slab_ang": ["Ga 2.51, As 2.68, As 2.68"], "heights_over_the_clean_slab's_highest_atom_but_H_ang": [0.55], "largest_move_of_a_slab_atom_but_H_ang": 0.72, "bader_charge_e": 0.76, "atoms'_Hirshfeld_moments_muB": [4.7], "moment_of_the_cell_muB": 5.0, "highest_filled_and_lowest_empty_level_on_the_mesh_from_the_vacuum_eV": [-4.83, -3.7]}}, "free_atom's_unpaired_electrons": {"r²SCAN+rVV10": 5.0, "PBEsol": 5.0, "rev-vdW-DF2": 5.0, "HSE06+D3(BJ)": 5.0}, "clean_slab_in_r²SCAN+rVV10": {"band_edges_from_the_vacuum_on_a_2x2_mesh_through_Gamma_eV": [-5.17, -4.16]}, "notes_on_the_results": {"doubts": ["An atom of the heaped cluster lies 2.0 Å below the slab's highest atom but H, and so in the surface or a hollow of it."]}, "run_times": ["relaxations with a learned potential, and not DFT, 5 runs (61 to 62 atoms): 1 to 10 s each on one shared H100.", "search for a cluster's structures on the learned potential PET-MAD-S v1.6.0, 2 runs (61 to 62 atoms): 188 to 271 s each on 8 vCPUs (Intel Xeon).", "search for a cluster's structures on the learned potential PET-OMat-S v1.0.0, 2 runs (61 to 62 atoms): 131 to 235 s each on 8 vCPUs (Intel Xeon).", "r²SCAN+rVV10 points of a first look at a cluster, in the DFT code, 9 runs (61 to 62 atoms): 127 to 630 s each on 8 vCPUs (AMD EPYC, Intel Xeon).", "r²SCAN+rVV10 points of a first look at a cluster (first steps chosen on PET-MAD-S v1.6.0, corrected to them), in the DFT code, 11 runs (61 to 62 atoms): 177 to 874 s each on 8 vCPUs (AMD EPYC, AMD EPYC 9755, Intel Xeon).", "r²SCAN+rVV10 points of a first look at a cluster (first steps chosen on PET-OMat-S v1.0.0, corrected to them), in the DFT code, 6 runs (61 to 62 atoms): 179 to 390 s each on 8 vCPUs (AMD EPYC, AMD EPYC 9755).", "r²SCAN+rVV10 points that relax a cluster, in the DFT code, 4 runs (61 to 62 atoms): 85 to 221 s each on 8 vCPUs (AMD EPYC, Intel Xeon).", "r²SCAN+rVV10 points that relax a cluster (first steps chosen on PET-OMat-S v1.0.0, corrected to them), in the DFT code, 3 runs (61 to 62 atoms): 180 to 866 s each on 8 vCPUs (AMD EPYC, Intel Xeon).", "r²SCAN+rVV10 points that relax a cluster (first steps chosen on PET-MAD-S v1.6.0, corrected to them), in the DFT code, 6 runs (61 to 62 atoms): 155 to 1,322 s each on 8 vCPUs (AMD EPYC, Intel Xeon).", "r²SCAN+rVV10 points that relax a cluster, with the search for lower states, in the DFT code, 3 runs (61 to 62 atoms): 323 to 517 s each on 16 vCPUs (AMD EPYC).", "r²SCAN+rVV10 points that relax a cluster, with the search for lower states (first steps chosen on PET-MAD-S v1.6.0, corrected to them), in the DFT code (62 atoms): 847 s on 16 vCPUs (Intel Xeon).", "PBEsol points that relax a cluster, with the search for lower states, in the DFT code, 2 runs (61 to 62 atoms): 260 to 534 s each on 16 vCPUs (AMD EPYC, Intel Xeon).", "rev-vdW-DF2 points that relax a cluster, with the search for lower states, in the DFT code, 2 runs (61 to 62 atoms): 464 to 524 s each on 16 vCPUs (AMD EPYC, Intel Xeon).", "HSE06+D3(BJ) single point of a cluster on its slab, with the search for lower states, in the DFT code, 3 runs (61 to 62 atoms): 948 to 1,691 s each on 32 vCPUs (AMD EPYC, AMD EPYC 9755, Intel Xeon).", "r²SCAN+rVV10 single points of a cluster lifted off its slab, with the search for lower states, in the DFT code, 2 runs (2 atoms): 118 to 356 s each on 8 vCPUs (AMD EPYC, AMD EPYC 9755).", "PBEsol points that relax a cluster, with the search for lower states (first steps chosen on PET-MAD-S v1.6.0, corrected to them), in the DFT code (62 atoms): 303 s on 16 vCPUs (AMD EPYC).", "rev-vdW-DF2 points that relax a cluster, with the search for lower states (first steps chosen on PET-MAD-S v1.6.0, corrected to them), in the DFT code (62 atoms): 390 s on 16 vCPUs (AMD EPYC).", "r²SCAN+rVV10 relaxation of a clean slab (60 atoms): 111 s on 16 vCPUs (AMD EPYC).", "test of whether clusters break a slab's bonds, on the learned potential PET-MAD-S v1.6.0 (64 atoms): 180 s on 4 vCPUs (AMD EPYC).", "test of whether clusters break a slab's bonds, on the learned potential PET-OMat-S v1.0.0 (64 atoms): 94 s on 4 vCPUs (Intel Xeon).", "drawing of a cluster's random starts, 14 runs (61 to 66 atoms): 2 to 4 s each on 4 vCPUs (AMD EPYC, Intel Xeon).", "PBEsol relaxation of a clean slab, 2 runs (60 atoms): 14 to 120 s each on 16 vCPUs (AMD EPYC).", "rev-vdW-DF2 relaxation of a clean slab, 2 runs (60 atoms): 21 to 249 s each on 16 vCPUs (AMD EPYC, Intel Xeon).", "r²SCAN+rVV10 single point of a clean slab, with the search for lower states, in the DFT code (60 atoms): 302 s on 16 vCPUs (Intel Xeon Platinum 8488C).", "r²SCAN+rVV10 states of a free atom in the DFT code (1 atoms): 39 s on 8 vCPUs (AMD EPYC).", "r²SCAN+rVV10 single point of a clean slab, for its band edges, in the DFT code (60 atoms): 9 s on one H200.", "PBEsol single point of a clean slab, with the search for lower states, in the DFT code (60 atoms): 54 s on 16 vCPUs (AMD EPYC).", "PBEsol states of a free atom in the DFT code (1 atoms): 10 s on 8 vCPUs (AMD EPYC).", "rev-vdW-DF2 single point of a clean slab, with the search for lower states, in the DFT code (60 atoms): 70 s on 16 vCPUs (AMD EPYC).", "rev-vdW-DF2 states of a free atom in the DFT code (1 atoms): 22 s on 8 vCPUs (AMD EPYC).", "HSE06+D3(BJ) single point of a clean slab, with the search for lower states, in the DFT code (60 atoms): 43 s on one H200.", "HSE06+D3(BJ) states of a free atom in the DFT code (1 atoms): 39 s on 8 vCPUs (Intel Xeon).", "HSE06+D3(BJ) single point of a clean slab, for its band edges, in the DFT code (60 atoms): 15 s on one H200."]}